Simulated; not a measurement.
{"material": "LuGa3", "structure_type": "space group Pm-3m", "space_group": "Pm-3m (221)", "method": "Plane-wave PAW DFT, on a perfect, fully ordered crystal. r²SCAN, PBEsol and RPBE each relaxed it at 0 K within its space group, and searched its primitive cell for a lower electronic or magnetic state. Each keeps its own lattice. The main method is r²SCAN, whose lattice and moments any further method takes, with no such search. Spin–orbit coupling is left out unless it's named. The values are thermal means at 295 K over the interpolated bands' Fermi surface, of both spins. ρλ is the resistivity times the mean free path if every state has the same path, and at equal specularity and reflection a lower one usually means that walls and grain boundaries cost less. Its mean is that of the mean conductivity. The ballistic conductance is per area of the named plane. Sheets are counted in the double-zone scheme where the space group sticks bands together. These values have no lab check of their own.", "conventional_cell_by_method": {"r²SCAN": {"a_A": 4.1624}, "PBEsol": {"a_A": 4.135}, "RPBE": {"a_A": 4.2672}}, "primitive_cell_in_r²SCAN": {"vectors_A": [[4.1624, 0.0, 0.0], [0.0, 4.1624, 0.0], [0.0, 0.0, 4.1624]], "fractional_sites": [["Lu", 0.0, 0.0, 0.0], ["Ga", 0.0, 0.5, 0.5], ["Ga", 0.5, 0.0, 0.5], ["Ga", 0.5, 0.5, 0.0]]}, "by_method": {"r²SCAN": {"rho_lambda_1e-16_ohm_m2": 9.11, "ballistic_conductance_1e15_S_m2": {"(001)": 0.823, "(110)": 0.823, "(111)": 0.808, "mean over all planes": 0.823}, "area_of_both_spins_per_A2": 33.6, "mean_speed_1e5_m_s": 10.5, "states_per_eV_and_atom": 0.415}, "PBEsol": {"rho_lambda_1e-16_ohm_m2": 9.08, "ballistic_conductance_1e15_S_m2": {"(001)": 0.825, "(110)": 0.826, "(111)": 0.811, "mean over all planes": 0.826}, "area_of_both_spins_per_A2": 33.7, "mean_speed_1e5_m_s": 9.94, "states_per_eV_and_atom": 0.427}, "RPBE": {"rho_lambda_1e-16_ohm_m2": 9.47, "ballistic_conductance_1e15_S_m2": {"(001)": 0.79, "(110)": 0.79, "(111)": 0.779, "mean over all planes": 0.792}, "area_of_both_spins_per_A2": 32.3, "mean_speed_1e5_m_s": 9.8, "states_per_eV_and_atom": 0.454}, "r²SCAN with spin–orbit coupling": {"rho_lambda_1e-16_ohm_m2": 9.16, "ballistic_conductance_1e15_S_m2": {"(001)": 0.818, "(110)": 0.819, "(111)": 0.804, "mean over all planes": 0.819}, "area_of_both_spins_per_A2": 33.4, "mean_speed_1e5_m_s": 10.3, "states_per_eV_and_atom": 0.421}, "LAK": {"rho_lambda_1e-16_ohm_m2": 9.22, "ballistic_conductance_1e15_S_m2": {"(001)": 0.813, "(110)": 0.814, "(111)": 0.797, "mean over all planes": 0.813}, "area_of_both_spins_per_A2": 33.1, "mean_speed_1e5_m_s": 10.6, "states_per_eV_and_atom": 0.409}, "TASK": {"rho_lambda_1e-16_ohm_m2": 9.04, "ballistic_conductance_1e15_S_m2": {"(001)": 0.831, "(110)": 0.829, "(111)": 0.814, "mean over all planes": 0.83}, "area_of_both_spins_per_A2": 33.8, "mean_speed_1e5_m_s": 11.2, "states_per_eV_and_atom": 0.391}, "HSE06": {"rho_lambda_1e-16_ohm_m2": 9.11, "ballistic_conductance_1e15_S_m2": {"(001)": 0.822, "(110)": 0.823, "(111)": 0.808, "mean over all planes": 0.823}, "area_of_both_spins_per_A2": 33.5, "mean_speed_1e5_m_s": 11.3, "states_per_eV_and_atom": 0.384}}, "mean_rho_lambda": {"range_across_methods_as_percent_of_their_mean": 4.7, "over_copper's_in_the_same_functional": {"r²SCAN": 1.39, "PBEsol": 1.39, "RPBE": 1.37, "r²SCAN with spin–orbit coupling": 1.39, "LAK": 1.4, "TASK": 1.38, "HSE06": 1.38}}, "sheets_in_r²SCAN_at_0_K_with_at_least_1_percent_of_the_area": [{"copies": 1, "form": "open", "percent_of_the_area": 79.0, "mean_speed_1e5_m_s": 8.93}, {"copies": 1, "form": "closed, around electrons", "percent_of_the_area": 21.0, "mean_speed_1e5_m_s": 15.5}], "percent_of_the_projected_states_within_0.1_eV_of_the_Fermi_level_in_r²SCAN": {"Lu s": 2, "Lu d": 29, "Ga s": 21, "Ga p": 46, "Ga d": 1}, "run_times": ["r²SCAN relaxation of the crystal, with a search for lower electronic states, in the DFT code (4 atoms): 28 s on 32 vCPUs (AMD EPYC 9755).", "PBEsol relaxation of the crystal, with a search for lower electronic states, in the DFT code (4 atoms): 18 s on 32 vCPUs (AMD EPYC 9755).", "RPBE relaxation of the crystal, with a search for lower electronic states, in the DFT code (4 atoms): 20 s on 32 vCPUs (AMD EPYC).", "r²SCAN Fermi surface, in the DFT code (4 atoms): 10 s on 16 vCPUs (Intel Xeon).", "PBEsol Fermi surface, in the DFT code (4 atoms): 7 s on 16 vCPUs (Intel Xeon).", "RPBE Fermi surface, in the DFT code (4 atoms): 6 s on 16 vCPUs (AMD EPYC).", "r²SCAN with spin–orbit coupling Fermi surface, in the DFT code (4 atoms): 11 s on 16 vCPUs (AMD EPYC 9R45).", "LAK Fermi surface, in the DFT code (4 atoms): 8 s on 16 vCPUs (Intel Xeon 6975P-C).", "TASK Fermi surface, in the DFT code (4 atoms): 10 s on 16 vCPUs (Intel Xeon Platinum 8488C).", "HSE06 Fermi surface, in the DFT code (4 atoms): 11 s on 16 vCPUs (Intel Xeon)."]}